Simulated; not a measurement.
{"formula": "La2AgAl3", "space_group": "Cm", "property": "orbital make-up of the electronic states", "method": {"name": "r²SCAN, with Löwdin's projections of the states", "program": "our DFT code", "known_error": "In our tests on 61 crystals, our DFT code and VASP agreed within 0.05 eV on a centre and 1 point on a share nine times in ten, but another choice of orbitals often changes a share by 10 to 60% of itself, and typically moves a centre by 0.1 eV, or by 0.3 for an early metal's d and 0.7 for a metal's p."}, "notes": ["Our DFT code projects the states on free atoms' orbitals, made orthogonal by Löwdin's method, and our own script averages over energy, so counts and shares are approximate.", "A shell's centre is the mean energy of the middle 80% of its filled states, over all its element's atoms, and its marks are the means around their 10% and 90% points. Its count includes its share of the bonds, so a formally empty shell has one too.", "Energies are from the Fermi level, and states are counted down to −12 eV, or −17 for La 5d and Al 3p. A shell may have gaps between its marks, so its centre is a mean and needn't be a level. Weight in a distant band can pull a mark far out, and the centre too.", "Densities of states are of both spins, and are converged to about 5%, except beside narrow peaks and in dips. Those at the Fermi level are averaged over about 0.1 eV, so beside a steep edge they take in its tail.", "The rest of the states lies in shells that aren't named, such as most elements' outer s, or in no orbital, as between the atoms. Most metals' empty p shells aren't projected on, so their neighbours' counts and shares take in part of that weight.", "The d shell of La is wide enough to take in part of the neighbours' states, so its weight in the filled states and at the Fermi level can be too high.", "The f shell of La is empty in the free atom, so its count is mixed in from other states, and its weight in the filled states and at the Fermi level depends much on the projection."], "caution": "The crystal's structure or ground state is in some doubt; see the notes after the results.", "structure": {"cell": {"a": 10.868, "b": 4.747, "c": 7.797, "beta": 134.23}, "sites": [["La", "2a", 0, 0, 0], ["La", "2a", 0.0878, 0, 0.5907], ["Ag", "2a", 0.3789, 0, 0.5715], ["Al", "2a", 0.3815, 0, 0.1896], ["Al", "2a", 0.7063, 0, 0.0183], ["Al", "2a", 0.7051, 0, 0.3918]], "relaxed_in": "r²SCAN", "starting_structure": "a guess, made by putting other elements into another crystal's structure, and relaxing or resizing it with learned potentials"}, "values": {"filled_shells": {"La 5d": {"electrons_per_atom": 2.3, "centre_eV": -2.14, "lower_mark_eV": -5.7, "upper_mark_eV": -0.5}, "La 4f": {"electrons_per_atom": 0.1, "centre_eV": -1.55, "lower_mark_eV": -4.7, "upper_mark_eV": -0.3}, "Ag 4d": {"electrons_per_atom": 9.7, "centre_eV": -5.32, "lower_mark_eV": -5.9, "upper_mark_eV": -4.6}, "Al 3p": {"electrons_per_atom": 2.2, "centre_eV": -2.31, "lower_mark_eV": -5.5, "upper_mark_eV": -0.7}}, "states_at_the_fermi_level_per_eV_per_atom": 0.34, "mean_states_per_eV_per_atom_in_ranges_from_the_fermi_level": {"−1.5 to 0 eV": 0.59, "−0.3 to 0 eV": 0.21, "0 to 0.3 eV": 0.78, "0 to 1.5 eV": 0.75}, "shares_at_the_fermi_level_percent": {"La 5d": 57, "Al 3p": 24, "La 4f": 6, "Ag 4d": 2, "the rest": 12}, "states_at_the_fermi_level_per_eV_per_atom_of_its_element": {"La 5d": 0.58, "La 4f": 0.057, "Ag 4d": 0.039, "Al 3p": 0.16}}, "ground_state": {"method": "r²SCAN", "program": "our DFT code", "energy_above_hull_meV_per_atom": 13, "magnetic_order": "none"}, "notes_on_the_results": {"notes": ["Within 1.5 eV of the Fermi level the density of states, per eV and atom and averaged over about 0.1 eV, is highest (1.12) at the upper end of that range. Within 1.5 eV of the Fermi level it is lowest (0.20) at −0.15 eV.", "The remaining notes are on the crystal's structure and ground state.", "Learned potentials relaxed some other structures of this formula and put them higher, and DFT didn't calculate them, so one may still be lower."]}, "run_times": {"this_property": ["Our DFT code, r²SCAN single point with density of states (6 atoms, 9×9×9 k-mesh, 16×16×16 k-mesh for the density of states): 67 s on 16 vCPUs (AMD EPYC)."]}}